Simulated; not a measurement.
{"property": "local vibrational modes of a defect", "host": "monoclinic HfO₂", "formula": "HfO2", "defect": "P on a site of Hf", "symbol": "P_Hf", "charge": "-1", "space_group_of_the_host": "P2_1/c", "series": ["Local modes of an atom on a site of Hf in monoclinic HfO₂", "Local modes of P_Hf in monoclinic HfO₂, by charge", "Local modes of P_Hf(-1) across hosts"], "method": "Every value is calculated by DFT, and not measured, in the plane-wave PAW program VASP 6.6.1, and is in the meta-GGA r²SCAN unless it's under another method's name. The cell has 96 sites, on the lattice of r²SCAN in our DFT code, with one mean-value k-point, a cutoff of 500 eV and the PAW files Hf_sv_GW, O_GW_new and P_GW. Its charge has a uniform background, and its forces no correction for that. Each run began with a rough one in PBEsol, from neutral atoms, whose mismatch in charge can set off a BRMIX warning there. The form and spin that it starts from were the lowest at this charge in HSE06, in a search of many sites, shapes and spins in our DFT code, in which this charge is stable for some Fermi levels. That leaves out states whose carrier spreads into the host's bands. Such a search misses a lower form in about 4% of cases. r²SCAN relaxed that start, and moved the light atom (P#1) by ±0.02 Å along three axes. The other force constants began as the perfect supercell's in r²SCAN, with guessed springs for new bonds. Those that a local mode needs were then calculated, by further moves along it, until at least 95% of it lay along calculated moves. That analysis is by our own code. To compare methods, the screened hybrid HSE06 and the GGAs PBEsol and RPBE were each set to relax the defect in that cell, and to move it there along the highest of those modes, up to three (only the highest of a degenerate set), allowing for a small change in their shape. All keep that one lattice. Each method's own would change its values. There is no dispersion term, spin–orbit coupling, temperature or zero-point expansion of the lattice.", "lab_check": "For modes of heavier atoms, r²SCAN passed a check against 45 measured lines in semiconductors, with none in an oxide. It found no mode for one. Its harmonic values of the rest were 2.0% off on average and 9% at worst, and its changes between defects in one host were 8% off, with the right sign in 269 of the 270 that were over 3%. HSE06 was about 2% off, and PBEsol and RPBE 3 to 4% too low. Over both H and heavier atoms, 45 isotope shifts were 4.6% off. Most of the measured lines were read in abstracts, reviews and tables, and no mode in a gap of the host's bands was among them.", "known_error": "In 95 defects in oxides, nitrides and other crystals with wide gaps, a cell of about twice this size changed local modes by 0.5% on average and 2.6% at most, but for one that relaxed otherwise. A 2×2×2 k-mesh changed those of about 120 defects by 0.2% on average and 3% at most. Harder PAW files at 950 eV changed 115 defects' modes by 0.5% on average and 7% at most. Moving every atom changed three defects' by at most 0.2%. A mode near a band's edge can count as local in one cell and not in another, and one can be missed if it's weakly localised, above all in a gap, or if it lies mostly on a displaced neighbour. Under 1,000 cm⁻¹ HSE06's values, which come from its forces, are now and then rough. ", "definitions": "A local mode here lies outside the perfect crystal's phonon bands (over 1% above their top, or in a gap and 2.5% clear of them), and has at least 30% of its kinetic energy on the light atoms and their neighbours. The defect's other atoms may have modes of their own, which are given apart, and only where they were calculated and lie over 2% above the bands. The point group is that of the atoms within about 3 Å of the defect, to 0.05 Å. Modes that it makes degenerate are given as one, at their mean, since the cell's shape and its k-points can split them, and can lower the point group too. Wavenumbers are harmonic unless they're called anharmonic, and are for each element's commonest isotope. Whether a mode shows in infrared absorption or Raman scattering isn't calculated. A light atom's force constants and own wavenumbers are with every other atom held, along its three principal axes, and aren't lines of a spectrum. Its quartiles are those of the wavenumbers among which its kinetic energy along that axis is shared once all atoms move. Inside the host's bands these are rough, since they rest mostly on the perfect crystal's force constants, and are no sharp lines. A small v is a vacancy.", "notes": ["In the run with a net spin of 2 μB the energy stopped changing before the density was self-consistent, so that energy is rough."], "structure_in_r²SCAN": {"shape": "One P lies 0.59 Å from a 7-fold site of Hf, with 3 O at 1.65 to 1.69 Å.", "point_group": "C1", "atoms_Å": {"P#1": "0.000 0.000 0.000", "O#2": "-0.678 1.265 0.808", "O#3": "-1.288 -1.041 -0.091", "O#4": "-0.282 0.562 -1.573"}, "largest_force_left_eV/Å": 0.005}, "electrons_in_r²SCAN": {"net_spin_μB": 0, "least_gap_within_one_spin_at_the_k_point_eV": 3.26, "energies_of_other_net_spins_above_it_unrelaxed_eV": {"2 μB": 3.61}}, "top_of_the_host's_phonon_bands_in_r²SCAN": "820 cm⁻¹, from the force constants of a perfect cell of 144 sites. Those lack the long-range field of the longest longitudinal optical waves, which may lie higher, or in a gap. Without that field a gap among the optical bands can also close, and a mode in it then isn't listed.", "local_modes": [{"r²SCAN_wavenumber_cm⁻¹": 843, "degeneracy": 1, "lies": "3% above the host's phonon bands, but so near them that the longest longitudinal optical waves, which the cell lacks, may reach it", "shares_of_its_kinetic_energy": {"O#2": 0.33, "O#3": 0.32, "P#1": 0.14, "O#4": 0.08}, "moves_for_a_longest_of_1": {"P#1": "0.46 -0.13 0.00", "O#2": "-0.51 0.75 0.42", "O#3": "-0.76 -0.64 0.04", "O#4": "-0.05 0.23 -0.44"}, "changes_of_bonds_with_those_moves": {"P#1–O#2": 1.29, "P#1–O#3": 1.26, "P#1–O#4": 0.61}, "by_method_cm⁻¹": {"r²SCAN": 843, "HSE06": 863, "PBEsol": 807, "RPBE": 815}, "methods'_range_as_%_of_their_mean": 6.8}], "light_atoms_in_r²SCAN": [{"atom": "P#1", "neighbours_Å": {"O#2": 1.647, "O#3": 1.659, "O#4": 1.694}, "principal_axes": [{"axis": "-0.86 -0.12 -0.50", "force_constant_eV/Å²": 30.6, "own_wavenumber_cm⁻¹": 518, "quartiles_cm⁻¹": [330, 440, 620]}, {"axis": "-0.33 0.87 0.36", "force_constant_eV/Å²": 27.6, "own_wavenumber_cm⁻¹": 492, "quartiles_cm⁻¹": [310, 390, 570]}, {"axis": "0.39 0.47 -0.79", "force_constant_eV/Å²": 22.0, "own_wavenumber_cm⁻¹": 439, "quartiles_cm⁻¹": [290, 370, 510]}]}], "bonds_by_method_Å": {"mean from P#1 to O#2, O#3 and O#4": {"r²SCAN": 1.667, "HSE06": 1.66, "PBEsol": 1.684, "RPBE": 1.689}}, "host_crystal": {"primitive_cell_Å": ["5.1136 0.0000 -0.0068", "0.0000 5.1816 0.0000", "-0.8647 0.0000 5.2237"], "supercell_matrices": {"96 sites": [[0, 0, -2], [2, 0, 1], [-1, -2, 0]]}}, "run_times": ["r²SCAN relaxation, force constants and local modes, in VASP, in the small cell (96 atoms): 5,926 s on 16 vCPUs (Intel Xeon).", "HSE06 relaxation and displacements, in VASP, in the small cell (96 atoms): 4,068 s on 32 vCPUs (AMD EPYC).", "PBEsol relaxation and displacements, in VASP, in the small cell (96 atoms): 951 s on 16 vCPUs (AMD EPYC).", "RPBE relaxation and displacements, in VASP, in the small cell (96 atoms): 1,078 s on 16 vCPUs (Intel Xeon).", "r²SCAN single point at another spin, in VASP, in the small cell (96 atoms): 251 s on 32 vCPUs (AMD EPYC)."]}